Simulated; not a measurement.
{"material": "Fddd TiSi₂(111) on P6₃/m LaBr₃(10-10)", "family": "metals on semiconductors and insulators", "design": {"substrate": "LaBr3", "film": "TiSi2", "fit": 1}, "method": "One abrupt interface between two stoichiometric slabs in vacuum, at 0 K, with the film strained to the substrate. Indices are on the axes of each space group's standard setting. Each crystal was relaxed beforehand in r²SCAN+rVV10 in VASP. The learned potential PET-MAD ranked its faces and endings, and with D3 chose the arrangement, and but for magnetic metals and some other magnets set the film's thinning and inner displacements and each slab's far face, which DFT holds as they are. r²SCAN+rVV10 in our DFT code (PAW, 480 eV, dipole correction) relaxed up to 6 Å on each side of the interface, and the same atoms of each slab alone, for up to three pairs of endings. The values are those of the pair with the highest work of separation less the cost of its two cuts, which is the potential's less what the bare slabs gain in DFT. Band edges are those of the unstrained bulk crystals in HSE06, plus any spin–orbit shift from r²SCAN in VASP, lined up by the atoms' potentials in each slab's middle, and followed to the interface along any field there.", "check_against_measurements": {"summary": "The barriers were compared with published measurements on 249 pairs, whatever face was measured and with a pair's two barriers related by its measured gap, and were 0.45 eV off for electrons and 0.53 for holes (root mean square), with the largest misses on wide gaps. Their differences between two substrates under one metal beat predicting none, though for electrons only narrowly without the gaps of over 5 eV, but those between two metals on one substrate didn't: they were 0.44 eV off against 0.38, though 70% of those measured at 0.2 eV or more had the right sign. The works were compared with those of 62 pairs, mostly from liquid drops on ceramics or glass and then raised by 28% (the median by which the solid metals' calculated surface energies exceed their liquids' measured surface tensions), and were 0.76 J/m² too high on average, most of all on nitrides, SiC and diamond, and their differences were worse than predicting none (1.04 against 0.54 J/m²). The dipole is unchecked. Where two metals' barriers were calculated to differ by 0.65 eV or more, the measured difference was typically a third of that, so a ranking of metals is the calculation's, and may not hold in real contacts. The 25 electron barriers that were calculated at 0.6 eV or less, with 1.5 eV or more for holes, were 0.5 eV too low on average. About a fifth of the library was added after this comparison: most of its magnets, ordered alloys and semimetals, every crystal of over 24 atoms, and those with Pr, Nd or a noble gas. Eleven electron barriers with those metals, seven of them Cr's, were then 0.77 eV off, or 0.43 without Cr on BN, which was 2.2 eV too low. Three more were stopped unfinished.", "properties": {"electron barrier": {"bar": "missed, with an error in a change of substrate of 0.63 eV, against a bar of 0.40 and 1.31 for predicting no change", "least_change_taken_as_resolved": "0.65 eV"}, "hole barrier": {"bar": "missed, with an error in a change of substrate of 0.80 eV, against a bar of 0.40 and 1.71 for predicting no change", "least_change_taken_as_resolved": "0.8 eV"}}, "failed": {"a barrier's change between two metals on one substrate": "an error of 0.44 eV, against a bar of 0.40 and 0.38 for predicting no change", "work of separation": "an error in a change of 1.04 J/m², against a bar of 0.45 and 0.54 for predicting no change"}}, "known_limit": "Against measurements of liquid metals on crystals with a gap, this method's works of separation did worse than predicting no change. They are those of ideal, clean faces, and can be many times the measured ones, above all on diamond, SiC and nitrides.", "warnings": ["Nothing tests how far the two crystals would react in time, or whether this interface could be grown. Other faces, endings or oxygen contents can give very different values."], "substrate": {"formula": "LaBr3", "space_group": "P6_3/m", "lattice_lengths_A": [7.973, 7.973, 4.515], "face": "(10-10)", "cells_in_the_ending": 1, "outer_planes_before_relaxing": "Br, LaBr at 1.6 Å, Br at 2.1 Å", "on_the_relaxed_bare_face": "each element's outermost atom lies at a depth of 0.0 Å for Br and 1.8 Å for La", "hse06_gap_eV": 4.4, "r2scan_rvv10_gap_without_spin_orbit_coupling_eV": 3.61, "spin_orbit_coupling_included": true, "bare_ionisation_energy_eV": 7.63, "bare_electron_affinity_eV": 3.23}, "film": {"formula": "TiSi2", "space_group": "Fddd", "lattice_lengths_A": [4.777, 8.226, 8.508], "face": "(111)", "cells_in_the_ending": 1, "outer_planes_before_relaxing": "Si, Si at 0.9 Å, Ti at 1.3 Å, Ti at 2.2 Å (the cut goes through a plane of Si₂, and leaves it partly filled, with Si)", "on_the_relaxed_bare_face": "each element's outermost atom lies at a depth of 0.0 Å for Si and 1.0 Å for Ti", "note": "The lattice lengths are the unstrained crystal's, and the bare levels the strained film's.", "bare_work_function_eV": 4.54}, "fit": "7 cells of TiSi₂(111) on 4 of LaBr₃(10-10), with [1-21] along [1-213], in 144.0 Å² and 264 atoms; the film is strained by −4.2% and −4.6% in the plane and +2.2% along its normal", "values": {"electron_barrier_eV": 1.48, "hole_barrier_eV": 2.93, "work_of_separation_J_per_m2": 0.21, "shortest_distance_across_A": 3.09, "interface_dipole_eV": -0.16}, "standard_errors": {}, "definitions": {"electron_barrier_eV": "The substrate's conduction edge less the Fermi level.", "hole_barrier_eV": "The Fermi level less the substrate's valence edge.", "work_of_separation_J_per_m2": "The energy to part the interface into two relaxed slabs, with the film still strained.", "shortest_distance_across_A": "The shortest distance between an atom of the substrate and one of the film.", "interface_dipole_eV": "How far joining raises the film's levels against the substrate's, from where a common vacuum level puts them."}, "search": ["the learned potential PET-MAD, with D3's dispersion, relaxed 32 placings, and has a work of separation of 0.37 J/m² for this one", "LaBr₃ ends, before relaxing and in one cell of its face, in Br, LaBr at 1.6 Å, Br at 2.1 Å", "TiSi₂ ends, before relaxing and in one cell of its face, in Si, Si at 0.9 Å, Ti at 1.3 Å, Ti at 2.2 Å (the cut goes through a plane of Si₂, and leaves it partly filled, with Si)"], "other_endings": [], "bonding": "shortest distance across 3.09 Å (Si–Br, the film's atom first); contacts within 1.17 times their covalent radii and 0.7 Å of both atoms' shortest: none", "structure": {"cell_A": [[4.515, 7.973, 0.0], [-13.545, 7.973, 0.0], [0.0, 0.0, 50.4]], "symbols": "Br Br La Br Br La Br Br Br Br La Br Br La Br Br Br Br La Br Br La Br Br Br Br La Br Br La Br Br Br Br La Br Br La Br Br Br Br La Br Br La Br Br Br Br La Br Br La Br Br Br Br La Br Br La Br Br Br Br La Br Br La Br Br Br Br La Br Br La Br Br Br Br La Br Br La Br Br Br Br La Br Br La Br Br Si Si Ti Ti Si Si Si Si Ti Ti Si Si Si Si Ti Ti Si Si Si Si Ti Ti Si Si Si Si Ti Ti Si Si Si Si Ti Ti Si Si Si Si Ti Ti Si Si Si Si Ti Ti Si Si Si Si Ti Ti Si Si Si Si Ti Ti Si Si Si Si Ti Ti Si Si Si Si Ti Ti Si Si Si Si Ti Ti Si Si Si Si Ti Ti Si Si Si Si Ti Ti Si Si Si Si Ti Ti Si Si Si Si Ti Ti Si Si Si Si Ti Ti Si Si Si Si Ti Ti Si Si Si Si Ti Ti Si Si Si Si Ti Ti Si Si Si Si Ti Ti Si Si Si Si Ti Ti Si Si Si Si Ti Ti Si Si Si Si Ti Ti Si Si Si Si Ti Ti Si Si Si Si Ti Ti Si Si Si Si Ti Ti Si Si", "substrate_atoms": 96, "positions_from_the_learned_potential_A": [[-7.9, 12.91, 7.37], [-7.9, 9.8, 8.83], [-5.64, 11.98, 9.15], [-10.15, 7.08, 9.44], [-7.9, 12.79, 11.1], [-12.42, 7.95, 11.38], [-5.65, 10.04, 11.62], [-10.16, 6.71, 13.09], [-7.9, 9.23, 14.28], [-7.9, 13.84, 15.75], [-5.64, 7.97, 15.99], [-5.64, 11.11, 16.34], [-7.9, 8.82, 17.93], [-7.9, 11.96, 18.29], [-10.16, 6.09, 18.53], [-5.64, 10.7, 20.0], [-7.9, 13.22, 21.19], [-7.89, 9.88, 22.63], [-5.63, 11.97, 22.83], [-10.14, 7.17, 23.06], [-7.89, 12.82, 24.75], [-12.41, 7.96, 24.95], [-5.65, 10.09, 25.52], [-10.16, 6.8, 26.63], [-7.9, 4.94, 7.37], [-3.38, 9.8, 8.83], [-5.64, 4.0, 9.15], [-5.64, 7.08, 9.44], [-7.9, 4.82, 11.1], [-7.9, 7.95, 11.38], [-1.13, 10.04, 11.62], [-5.64, 6.71, 13.09], [-3.39, 9.23, 14.28], [-7.9, 5.86, 15.75], [-1.13, 7.97, 15.99], [-1.13, 11.11, 16.34], [-3.39, 8.82, 17.93], [-3.39, 11.96, 18.29], [-5.64, 6.09, 18.53], [-1.13, 10.7, 20.0], [-7.9, 5.25, 21.19], [-3.36, 9.87, 22.72], [-5.64, 4.01, 22.84], [-5.61, 7.16, 23.17], [-7.88, 4.86, 24.8], [-7.91, 7.99, 25.0], [-1.11, 10.01, 25.63], [-5.74, 6.84, 26.79], [1.13, 4.94, 7.37], [-12.42, 9.8, 8.83], [-10.16, 11.98, 9.15], [3.39, 7.08, 9.44], [1.13, 4.82, 11.1], [1.13, 7.95, 11.38], [-10.16, 10.04, 11.62], [3.39, 6.71, 13.09], [-12.42, 9.23, 14.28], [1.13, 5.86, 15.75], [-10.16, 7.97, 15.99], [-10.16, 11.11, 16.34], [-12.42, 8.82, 17.93], [1.13, 3.99, 18.29], [3.39, 6.09, 18.53], [-10.16, 10.7, 20.0], [1.13, 5.25, 21.19], [-12.43, 9.88, 22.62], [-10.16, 11.99, 22.81], [3.35, 7.17, 23.12], [1.14, 4.83, 24.78], [1.12, 7.94, 25.12], [-10.16, 10.09, 25.48], [3.45, 6.73, 26.65], [-3.39, 4.94, 7.37], [1.13, 9.8, 8.83], [-1.12, 4.0, 9.15], [-1.12, 7.08, 9.44], [-3.39, 4.82, 11.1], [-3.39, 7.95, 11.38], [-1.13, 2.07, 11.62], [-1.13, 6.71, 13.09], [1.13, 9.23, 14.28], [-3.39, 5.86, 15.75], [3.39, 7.97, 15.99], [-1.13, 3.14, 16.34], [1.13, 8.82, 17.93], [-3.39, 3.99, 18.29], [-1.13, 6.09, 18.53], [-1.13, 2.73, 20.0], [-3.39, 5.25, 21.19], [1.11, 9.87, 22.71], [-1.15, 4.01, 22.86], [-1.14, 7.14, 23.21], [-3.44, 4.83, 24.83], [-3.39, 7.96, 25.16], [-1.11, 2.08, 25.53], [-1.14, 6.59, 26.73], [-1.1, 2.81, 43.03], [-3.7, 5.15, 42.47], [-1.34, 9.7, 42.01], [-3.2, 2.81, 41.26], [-5.3, 4.06, 40.65], [-2.66, 5.09, 39.91], [-0.25, 9.7, 39.56], [-2.14, 2.75, 38.65], [-4.22, 4.0, 38.26], [-1.54, 9.62, 37.4], [0.88, 9.71, 37.01], [-5.49, 3.94, 36.11], [-3.09, 3.96, 35.78], [-0.43, 9.58, 34.88], [-2.52, 1.69, 34.49], [-4.35, 3.9, 33.62], [-1.92, 4.01, 33.23], [0.7, 9.59, 32.32], [-1.41, 10.78, 31.99], [-3.27, 3.83, 31.22], [-5.38, 5.08, 30.64], [1.78, 9.56, 29.84], [-0.37, 10.72, 29.43], [-3.01, 3.95, 28.82], [-5.61, 3.95, 43.03], [-8.21, 6.29, 42.47], [-5.85, 10.84, 42.01], [-3.2, 11.92, 41.26], [-5.3, 13.17, 40.65], [-7.18, 6.23, 39.91], [-4.76, 10.84, 39.56], [-2.14, 11.86, 38.65], [-8.73, 5.14, 38.26], [-6.06, 10.76, 37.4], [-3.63, 10.85, 37.01], [-5.49, 13.05, 36.11], [-7.6, 5.1, 35.78], [-4.95, 10.72, 34.88], [-2.52, 10.81, 34.49], [-4.36, 13.01, 33.63], [-6.43, 5.14, 33.24], [-3.83, 10.72, 32.33], [-5.93, 11.91, 31.99], [-7.8, 4.97, 31.26], [-9.89, 6.22, 30.68], [-2.74, 10.72, 29.89], [-4.9, 11.86, 29.44], [-7.52, 5.07, 28.88], [-5.61, 13.06, 43.03], [-8.21, 15.4, 42.47], [-10.37, 11.98, 42.01], [-7.72, 13.06, 41.26], [-9.81, 14.31, 40.65], [-11.69, 7.37, 39.91], [-9.28, 11.98, 39.56], [-6.66, 13.0, 38.65], [-8.73, 14.25, 38.26], [-10.57, 11.9, 37.4], [-8.15, 11.98, 37.01], [-10.01, 14.19, 36.11], [-7.6, 14.21, 35.78], [-9.46, 11.86, 34.88], [-7.03, 11.95, 34.49], [-8.88, 14.15, 33.64], [-6.44, 14.26, 33.25], [-8.34, 11.86, 32.33], [-10.44, 13.06, 32.01], [-7.8, 14.09, 31.26], [3.66, 7.38, 30.67], [-7.25, 11.85, 29.89], [-9.36, 13.05, 29.53], [-7.39, 14.16, 28.86], [-1.1, 7.36, 43.03], [-3.7, 9.71, 42.47], [-5.85, 6.28, 42.01], [-3.2, 7.36, 41.26], [-5.3, 8.62, 40.65], [-2.66, 9.65, 39.91], [-4.76, 6.28, 39.56], [-2.14, 7.31, 38.65], [-4.22, 8.56, 38.26], [-6.06, 6.2, 37.4], [-3.63, 6.29, 37.01], [-5.49, 8.49, 36.11], [-3.09, 8.52, 35.78], [-4.95, 6.16, 34.88], [-2.52, 6.25, 34.49], [-4.36, 8.45, 33.63], [-1.92, 8.56, 33.24], [-3.82, 6.18, 32.32], [-5.93, 7.35, 32.0], [-3.28, 8.41, 31.21], [-5.38, 9.63, 30.62], [-2.68, 6.18, 29.85], [-4.82, 7.32, 29.51], [-2.98, 8.54, 28.76], [-5.61, 8.5, 43.03], [-8.21, 10.85, 42.47], [-10.37, 7.42, 42.01], [-7.72, 8.5, 41.26], [-9.81, 9.75, 40.65], [-7.18, 10.78, 39.91], [-9.28, 7.42, 39.56], [-6.66, 8.44, 38.65], [-8.73, 9.7, 38.26], [-10.57, 7.34, 37.4], [-8.15, 7.43, 37.01], [-10.01, 9.63, 36.11], [-7.6, 9.65, 35.78], [-9.46, 7.3, 34.88], [-7.03, 7.39, 34.49], [-8.88, 9.59, 33.63], [-6.44, 9.7, 33.24], [-8.34, 7.32, 32.33], [-10.44, 8.5, 32.0], [-7.8, 9.54, 31.22], [-9.9, 10.79, 30.63], [-7.22, 7.31, 29.87], [-9.38, 8.45, 29.51], [-7.52, 9.66, 28.79], [-10.13, 9.64, 43.03], [0.82, 4.01, 42.47], [3.18, 8.56, 42.01], [-12.24, 9.64, 41.26], [-0.78, 2.92, 40.65], [1.85, 3.95, 39.91], [-0.25, 0.59, 39.56], [-11.17, 9.58, 38.65], [0.3, 2.86, 38.26], [2.97, 8.48, 37.4], [-12.66, 8.57, 37.01], [-0.98, 2.8, 36.11], [1.43, 2.82, 35.78], [-0.43, 0.47, 34.88], [-11.55, 8.53, 34.49], [0.15, 2.76, 33.63], [-10.95, 10.84, 33.24], [-12.85, 8.46, 32.34], [-1.41, 1.68, 31.97], [1.22, 2.7, 31.22], [-0.86, 3.98, 30.59], [-11.77, 8.43, 29.9], [-0.36, 1.63, 29.44], [1.56, 2.8, 28.8], [3.42, 6.23, 43.03], [0.82, 8.57, 42.47], [-1.34, 5.14, 42.01], [1.31, 6.22, 41.26], [-0.78, 7.48, 40.65], [1.85, 8.51, 39.91], [-0.25, 5.14, 39.56], [2.37, 6.17, 38.65], [0.3, 7.42, 38.26], [-1.54, 5.06, 37.4], [0.88, 5.15, 37.01], [-0.98, 7.35, 36.11], [1.43, 7.38, 35.78], [-0.43, 5.02, 34.88], [2.0, 5.11, 34.49], [0.16, 7.31, 33.63], [2.59, 7.43, 33.23], [0.69, 5.04, 32.32], [-1.41, 6.23, 32.0], [1.23, 7.28, 31.21], [-0.88, 8.52, 30.65], [1.8, 5.02, 29.89], [-0.26, 6.26, 29.49], [1.75, 7.32, 28.75]], "relaxed_positions_A": [[-7.9, 12.91, 7.37], [-7.9, 9.8, 8.83], [-5.64, 11.98, 9.15], [-10.15, 7.08, 9.44], [-7.9, 12.79, 11.1], [-12.42, 7.95, 11.38], [-5.65, 10.04, 11.62], [-10.16, 6.71, 13.09], [-7.9, 9.23, 14.28], [-7.9, 13.84, 15.75], [-5.64, 7.97, 15.99], [-5.64, 11.11, 16.34], [-7.9, 8.82, 17.93], [-7.9, 11.96, 18.29], [-10.16, 6.09, 18.53], [-5.64, 10.7, 20.0], [-7.9, 13.22, 21.19], [-7.88, 9.9, 22.58], [-5.62, 11.99, 22.88], [-10.14, 7.18, 23.01], [-7.86, 12.84, 24.78], [-12.36, 7.97, 24.98], [-5.62, 10.15, 25.46], [-10.05, 6.86, 26.59], [-7.9, 4.94, 7.37], [-3.38, 9.8, 8.83], [-5.64, 4.0, 9.15], [-5.64, 7.08, 9.44], [-7.9, 4.82, 11.1], [-7.9, 7.95, 11.38], [-1.13, 10.04, 11.62], [-5.64, 6.71, 13.09], [-3.39, 9.23, 14.28], [-7.9, 5.86, 15.75], [-1.13, 7.97, 15.99], [-1.13, 11.11, 16.34], [-3.39, 8.82, 17.93], [-3.39, 11.96, 18.29], [-5.64, 6.09, 18.53], [-1.13, 10.7, 20.0], [-7.9, 5.25, 21.19], [-3.37, 9.88, 22.61], [-5.63, 4.01, 22.88], [-5.61, 7.17, 23.05], [-7.86, 4.86, 24.78], [-7.85, 7.99, 24.96], [-1.09, 10.11, 25.48], [-5.64, 6.89, 26.65], [1.13, 4.94, 7.37], [-12.42, 9.8, 8.83], [-10.16, 11.98, 9.15], [3.39, 7.08, 9.44], [1.13, 4.82, 11.1], [1.13, 7.95, 11.38], [-10.16, 10.04, 11.62], [3.39, 6.71, 13.09], [-12.42, 9.23, 14.28], [1.13, 5.86, 15.75], [-10.16, 7.97, 15.99], [-10.16, 11.11, 16.34], [-12.42, 8.82, 17.93], [1.13, 3.99, 18.29], [3.39, 6.09, 18.53], [-10.16, 10.7, 20.0], [1.13, 5.25, 21.19], [-12.4, 9.89, 22.6], [-10.15, 12.0, 22.88], [3.4, 7.17, 23.04], [1.15, 4.85, 24.79], [1.16, 7.96, 25.04], [-10.13, 10.13, 25.45], [3.47, 6.81, 26.58], [-3.39, 4.94, 7.37], [1.13, 9.8, 8.83], [-1.12, 4.0, 9.15], [-1.12, 7.08, 9.44], [-3.39, 4.82, 11.1], [-3.39, 7.95, 11.38], [-1.13, 2.07, 11.62], [-1.13, 6.71, 13.09], [1.13, 9.23, 14.28], [-3.39, 5.86, 15.75], [3.39, 7.97, 15.99], [-1.13, 3.14, 16.34], [1.13, 8.82, 17.93], [-3.39, 3.99, 18.29], [-1.13, 6.09, 18.53], [-1.13, 2.73, 20.0], [-3.39, 5.25, 21.19], [1.15, 9.88, 22.62], [-1.12, 4.02, 22.89], [-1.11, 7.17, 23.06], [-3.39, 4.86, 24.8], [-3.36, 7.99, 25.05], [-1.1, 2.14, 25.48], [-1.12, 6.8, 26.61], [-1.12, 2.8, 43.21], [-3.72, 5.14, 42.65], [-1.36, 9.69, 42.19], [-3.23, 2.8, 41.43], [-5.32, 4.05, 40.83], [-2.69, 5.08, 40.08], [-0.27, 9.69, 39.74], [-2.17, 2.74, 38.82], [-4.24, 3.99, 38.43], [-1.57, 9.61, 37.58], [0.85, 9.7, 37.18], [-5.52, 3.93, 36.29], [-3.12, 3.95, 35.95], [-0.46, 9.57, 35.05], [-2.55, 1.68, 34.67], [-4.4, 3.87, 33.78], [-1.96, 3.98, 33.39], [0.65, 9.59, 32.49], [-1.44, 10.77, 32.13], [-3.32, 3.86, 31.36], [-5.41, 5.08, 30.75], [1.73, 9.58, 30.01], [-0.42, 10.73, 29.57], [-3.03, 3.96, 28.96], [-5.64, 3.94, 43.21], [-8.24, 6.28, 42.65], [-5.88, 10.83, 42.19], [-3.23, 11.91, 41.43], [-5.32, 13.16, 40.83], [-7.2, 6.22, 40.08], [-4.79, 10.83, 39.74], [-2.17, 11.85, 38.82], [-8.76, 5.13, 38.43], [-6.08, 10.75, 37.58], [-3.66, 10.84, 37.18], [-5.52, 13.04, 36.29], [-7.63, 5.09, 35.95], [-4.97, 10.71, 35.05], [-2.55, 10.8, 34.67], [-4.4, 12.98, 33.78], [-6.48, 5.12, 33.4], [-3.87, 10.73, 32.49], [-5.95, 11.91, 32.13], [-7.83, 5.0, 31.37], [-9.93, 6.22, 30.77], [-2.78, 10.72, 30.01], [-4.94, 11.87, 29.57], [-7.54, 5.09, 28.99], [-5.64, 13.05, 43.21], [-8.24, 15.39, 42.65], [-10.39, 11.97, 42.19], [-7.75, 13.05, 41.43], [-9.84, 14.3, 40.83], [-11.72, 7.36, 40.08], [-9.3, 11.97, 39.74], [-6.69, 12.99, 38.82], [-8.76, 14.24, 38.43], [-10.6, 11.89, 37.58], [-8.18, 11.97, 37.18], [-10.03, 14.18, 36.29], [-7.63, 14.2, 35.95], [-9.49, 11.85, 35.05], [-7.06, 11.94, 34.67], [-8.92, 14.12, 33.78], [-6.48, 14.24, 33.4], [-8.39, 11.86, 32.49], [-10.47, 13.05, 32.14], [-7.83, 14.12, 31.38], [3.62, 7.36, 30.79], [-7.29, 11.87, 30.02], [-9.44, 13.03, 29.63], [-7.52, 14.22, 29.0], [-1.12, 7.35, 43.21], [-3.72, 9.7, 42.65], [-5.88, 6.27, 42.19], [-3.23, 7.35, 41.43], [-5.32, 8.61, 40.83], [-2.69, 9.63, 40.08], [-4.79, 6.27, 39.74], [-2.17, 7.29, 38.82], [-4.24, 8.55, 38.43], [-6.08, 6.19, 37.58], [-3.66, 6.28, 37.18], [-5.52, 8.48, 36.29], [-3.12, 8.51, 35.95], [-4.97, 6.15, 35.05], [-2.55, 6.24, 34.67], [-4.4, 8.43, 33.79], [-1.96, 8.54, 33.4], [-3.88, 6.17, 32.5], [-5.96, 7.36, 32.14], [-3.32, 8.43, 31.35], [-5.41, 9.64, 30.75], [-2.76, 6.17, 30.02], [-4.88, 7.34, 29.69], [-2.99, 8.52, 28.93], [-5.64, 8.49, 43.21], [-8.24, 10.84, 42.65], [-10.39, 7.41, 42.19], [-7.75, 8.49, 41.43], [-9.84, 9.74, 40.83], [-7.2, 10.77, 40.08], [-9.3, 7.41, 39.74], [-6.69, 8.43, 38.82], [-8.76, 9.69, 38.43], [-10.6, 7.33, 37.58], [-8.18, 7.42, 37.18], [-10.03, 9.62, 36.29], [-7.63, 9.64, 35.95], [-9.49, 7.29, 35.05], [-7.06, 7.38, 34.67], [-8.91, 9.57, 33.79], [-6.48, 9.68, 33.4], [-8.39, 7.31, 32.5], [-10.47, 8.5, 32.13], [-7.84, 9.56, 31.35], [-9.93, 10.78, 30.74], [-7.28, 7.31, 30.01], [-9.44, 8.46, 29.63], [-7.53, 9.67, 28.95], [-10.15, 9.63, 43.21], [0.79, 4.0, 42.65], [3.15, 8.55, 42.19], [-12.26, 9.63, 41.43], [-0.81, 2.91, 40.83], [1.83, 3.94, 40.08], [-0.27, 0.58, 39.74], [-11.2, 9.57, 38.82], [0.27, 2.85, 38.43], [2.95, 8.47, 37.58], [-12.69, 8.56, 37.18], [-1.0, 2.79, 36.29], [1.4, 2.81, 35.95], [-0.46, 0.46, 35.05], [-11.58, 8.52, 34.67], [0.12, 2.73, 33.78], [-10.99, 10.82, 33.4], [-12.9, 8.46, 32.5], [-1.44, 1.66, 32.12], [1.19, 2.72, 31.36], [-0.9, 3.95, 30.74], [-11.82, 8.45, 30.03], [-0.43, 1.61, 29.58], [1.48, 2.83, 28.96], [3.39, 6.21, 43.21], [0.79, 8.56, 42.65], [-1.36, 5.13, 42.19], [1.28, 6.21, 41.43], [-0.81, 7.47, 40.83], [1.83, 8.5, 40.08], [-0.27, 5.13, 39.74], [2.34, 6.16, 38.82], [0.27, 7.41, 38.43], [-1.57, 5.05, 37.58], [0.85, 5.14, 37.18], [-1.0, 7.34, 36.29], [1.4, 7.37, 35.95], [-0.46, 5.01, 35.05], [1.97, 5.1, 34.67], [0.11, 7.29, 33.79], [2.55, 7.4, 33.4], [0.64, 5.03, 32.49], [-1.44, 6.22, 32.14], [1.2, 7.3, 31.36], [-0.9, 8.51, 30.78], [1.74, 5.03, 30.02], [-0.37, 6.22, 29.68], [1.56, 7.38, 28.94]], "largest_force_eV_per_A": 0.064}, "run_times": ["structure search with the learned potential PET-MAD and D3 (264 atoms): 408 s on 16 vCPUs (AMD EPYC).", "r²SCAN+rVV10 potentials and edges of a bulk crystal in our DFT code (8 atoms): 8 s on 16 vCPUs (AMD EPYC).", "HSE06 band edges of a bulk crystal in our DFT code (8 atoms): 10 s on 16 vCPUs (AMD EPYC).", "r²SCAN+rVV10 relaxation of a slab in our DFT code, 3 runs (96 to 264 atoms): 70 to 1,877 s each on 16 vCPUs (AMD EPYC).", "r²SCAN+rVV10 single point of a slab in our DFT code (264 atoms): 404 s on 60 vCPUs (Intel Xeon).", "r²SCAN+rVV10 single point of a slab in our DFT code, 2 runs (96 to 168 atoms): 125 to 144 s each on 16 vCPUs (AMD EPYC, Intel Xeon)."]}